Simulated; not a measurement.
{"series": "Adsorption of single atoms on bare amorphous HfO₂", "what_changes": "the element", "about": "These values are gathered from the members' own records, and the series may have further members that aren't given here. A pair of members is compared in the methods that have both. The methods disagree on it if two put it in opposite orders, each by more than any stated margin, and it's otherwise too close to tell if one is within that margin. Signs are counted likewise. A percentage is null where the mean size is within the margin. Agreement between methods doesn't show that they're right.", "quantities": [{"quantity": "adsorption energy, in eV", "methods_and_checks": ["Plane-wave PAW DFT, with one adsorbate in a periodic slab's cell. A learned potential proposed the poses, r²SCAN+rVV10 relaxed the best, and the other functionals took its lowest structure, which they relaxed again on metals and left as it was elsewhere, so another form may be lower in them. Each value is for the lowest structure found in which the adsorbate stays whole, counted from the clean slab and the free adsorbate, and is negative for binding. A member that reacted in every start, or in effect in its lowest structure, is missing. Reactions weren't searched for and no barrier was calculated, so a member with no remark on a lower product may be only metastable too. Members can also differ in their cell, as each one's coverage shows, and unlike surfaces in their slab's thickness and in how fully they're ended."], "members": [{"member": "H", "note": "0.8 per nm²; H bonded to the surface's O at 0.96 Å; its class is unchecked against measurements", "r²SCAN+rVV10": -1.89, "rev-vdW-DF2": -1.82, "RPBE-D3": -1.5, "HSE06-D3": -1.89, "ωB97M-V": -1.87}, {"member": "N", "note": "0.8 per nm²; N bonded to the surface's Hf at 2.20 Å, with 2 Hf–O bonds of the slab opened; its class is unchecked against measurements", "r²SCAN+rVV10": -2.0, "rev-vdW-DF2": -2.3, "RPBE-D3": -2.02, "HSE06-D3": -2.04, "ωB97M-V": -1.86}, {"member": "O", "note": "0.8 per nm²; O bonded to the surface's Hf at 2.18 Å; its class is unchecked against measurements", "r²SCAN+rVV10": -2.85, "rev-vdW-DF2": -3.08, "RPBE-D3": -2.53, "HSE06-D3": -2.61, "ωB97M-V": -2.73}, {"member": "F", "note": "0.8 per nm²; F bonded to the surface's Hf at 1.91 Å; its class is unchecked against measurements", "r²SCAN+rVV10": -3.41, "rev-vdW-DF2": -3.37, "RPBE-D3": -3.04, "HSE06-D3": -3.15, "ωB97M-V": -3.14}, {"member": "Cl", "note": "0.8 per nm²; Cl bonded to the surface's Hf at 2.52 Å; its class is unchecked against measurements", "r²SCAN+rVV10": -1.86, "rev-vdW-DF2": -1.74, "RPBE-D3": -1.52, "HSE06-D3": -1.71, "ωB97M-V": -1.49}], "agreement": {"margin": 0.05, "all methods": {"on_each_member's_sign": {"agree": 5, "disagree": 0}, "on_each_pair's_order": {"agree": 8, "disagree": 0, "too_close_to_tell": 2}}, "rev-vdW-DF2 against r²SCAN+rVV10": {"on_each_member's_sign": {"agree": 5, "disagree": 0}, "on_each_pair's_order": {"agree": 9, "disagree": 0, "too_close_to_tell": 1}, "mean_difference": -0.06, "mean_absolute_difference_as_percent_of_the_mean_size": 6.3, "mean_absolute_difference_in_changes_between_members_as_percent_of_their_mean_size": 28.1}, "RPBE-D3 against r²SCAN+rVV10": {"on_each_member's_sign": {"agree": 5, "disagree": 0}, "on_each_pair's_order": {"agree": 9, "disagree": 0, "too_close_to_tell": 1}, "mean_difference": 0.28, "mean_absolute_difference_as_percent_of_the_mean_size": 12.0, "mean_absolute_difference_in_changes_between_members_as_percent_of_their_mean_size": 21.4}, "HSE06-D3 against r²SCAN+rVV10": {"on_each_member's_sign": {"agree": 5, "disagree": 0}, "on_each_pair's_order": {"agree": 9, "disagree": 0, "too_close_to_tell": 1}, "mean_difference": 0.122, "mean_absolute_difference_as_percent_of_the_mean_size": 5.7, "mean_absolute_difference_in_changes_between_members_as_percent_of_their_mean_size": 20.7}, "ωB97M-V against r²SCAN+rVV10": {"on_each_member's_sign": {"agree": 5, "disagree": 0}, "on_each_pair's_order": {"agree": 8, "disagree": 0, "too_close_to_tell": 2}, "mean_difference": 0.184, "mean_absolute_difference_as_percent_of_the_mean_size": 7.7, "mean_absolute_difference_in_changes_between_members_as_percent_of_their_mean_size": 20.9}}}]}